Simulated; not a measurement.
{"formula": "V4SiAs2", "space_group": "I4/mcm", "property": "plasma frequency and Fermi velocity", "method": {"name": "r²SCAN", "program": "The DFT code and BoltzTraP2 26.3.1", "known_error": "In our tests on 28 metals, its plasma frequencies missed the measured ones by 13% in the median and were mostly too high, most of all in the magnets Fe and FeSn, at 1.7 and 2.6 times the measured."}, "notes": ["BoltzTraP2 interpolated the bands from 390 irreducible k-points. The sums over the Fermi surface are at 300 K, without spin–orbit coupling. The plasma frequency is Drude's, unscreened. All electrons are taken to have one mean free path λ, which isn't calculated. Correlations that make electrons heavier are left out.", "These are the figures of the magnetic order that is given, and can change much with that order.", "The remaining notes are on the crystal's structure and ground state.", "r²SCAN can give a metal moments that are too large, or that the real one lacks, and can choose the wrong order."], "structure": {"cell": {"a": 9.477, "c": 4.589}, "sites": [["V", "16k", 0.0829, 0.2158, 0], ["Si", "4a", 0, 0, 0.25], ["As", "8h", 0.1505, 0.6505, 0]], "relaxed_in": "r²SCAN", "starting_structure": "a guess, made by putting other elements into another crystal's structure, and relaxing or resizing it with learned potentials"}, "values": {"plasma_frequency_eV": 1.99, "rms_fermi_velocity_1e5_m_per_s": 1.86, "resistivity_times_mean_free_path_1e-16_ohm_m2": 24.8, "lowest_plasma_frequency_eV": 1.73, "highest_plasma_frequency_eV": 2.43, "resistivity_times_mean_free_path_along_best_axis_1e-16_ohm_m2": 18.0, "resistivity_times_mean_free_path_along_worst_axis_1e-16_ohm_m2": 30.6}, "ground_state": {"method": "r²SCAN", "program": "dft", "energy_above_hull_meV_per_atom": 45, "magnetic_order": "antiferromagnetic"}, "notes_on_the_results": {"notes": ["The plasma frequency is 1.73 eV in the ab plane and 2.43 along c, with a root mean square of 1.99. On their own k-mesh, these sums have 0.64 states per eV and atom at the Fermi level.", "The resistivity times λ is 30.6 × 10⁻¹⁶ Ω m² in the ab plane and 18.0 along c, with a harmonic mean of 24.8."]}, "run_times": {"this_property": ["r²SCAN single point with band energies, 5 runs (14 atoms, 648 k-points, spin-polarised): from 32 s (bands at 56 k-points) to 92 s (bands at 143 k-points) on 16 vCPUs, summing to 4.9 min.", "BoltzTraP2, band interpolation and Boltzmann transport, 3 runs (14 atoms, 12 bands): from 3 s (56 irreducible k-points) to 5 s (390 irreducible k-points) on 4 vCPUs (AMD EPYC), summing to 11 s.", "Together these used 79 vCPU-minutes."]}}